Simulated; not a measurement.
{"material": "I-4 Cu₂ZnGeTe₄(001) on P4/nmm BiOF(001)", "family": "junctions of semiconductors and insulators", "design": {"substrate": "BiOF", "film": "Cu2ZnGeTe4", "fit": 1}, "method": "One abrupt interface between two stoichiometric slabs in vacuum, at 0 K, with the film strained to the substrate. Indices are on the axes of each space group's standard setting. Each crystal was relaxed beforehand in r²SCAN+rVV10 in VASP. The learned potential PET-MAD ranked its faces and endings, and with D3 chose the arrangement, and but for magnetic metals and some other magnets set the film's thinning and inner displacements and each slab's far face, which DFT holds as they are. r²SCAN+rVV10 in our DFT code (PAW, 480 eV, dipole correction) relaxed up to 6 Å on each side of the interface, and the same atoms of each slab alone, for up to three pairs of endings. The values are those of the pair with the highest work of separation less the cost of its two cuts, which is the potential's less what the bare slabs gain in DFT. Band edges are those of the unstrained bulk crystals in HSE06, plus any spin–orbit shift from r²SCAN in VASP, lined up by the atoms' potentials in each slab's middle, and followed to the interface along any field there.", "check_against_measurements": {"summary": "The valence offsets were compared with published measurements on 103 pairs, whatever face was measured, and the conduction offsets on 40, many of them derived from measured gaps. They were 0.91 and 0.93 eV off (root mean square). Half of the valence offsets were within 0.38 eV, but 19 missed by over 1 eV, and the worst by 3.9 eV. Sorted afterwards, those with a face that is said to be made neutral by a partly filled plane, or with a warning of a field, did no better than predicting no change, and those with a gap of over 6 eV were about 1.2 eV off. The work and the dipole are unchecked. About a fifth of the library was added after this comparison: most of its magnets, ordered alloys and semimetals, every crystal of over 24 atoms, and those with Pr, Nd or a noble gas.", "properties": {"valence offset": {"bar": "missed, with a mean error in a change of 0.92 eV, against a bar of 0.35 and 1.76 for predicting no change", "least_change_taken_as_resolved": "0.95 eV"}, "conduction offset": {"bar": "missed, with a mean error in a change of 0.70 eV, against a bar of 0.35 and 1.42 for predicting no change", "least_change_taken_as_resolved": "0.95 eV"}}}, "warnings": ["Spin–orbit coupling may close or invert Cu₂ZnGeTe₄'s gap, which these edges don't allow for, so they may be out by a few tenths of an eV.", "Nothing tests how far the two crystals would react in time, or whether this interface could be grown. Other faces, endings or oxygen contents can give very different values."], "caution": "Some of these results are doubtful; see the notes after them.", "substrate": {"formula": "BiOF", "space_group": "P4/nmm", "lattice_lengths_A": [3.729, 3.729, 6.179], "face": "(001)", "cells_in_the_ending": 1, "outer_planes_before_relaxing": "F, Bi at 0.8 Å, O₂ at 2.1 Å", "on_the_relaxed_bare_face": "each element's outermost atom lies at a depth of 0.0 Å for F, 0.8 Å for Bi and 2.1 Å for O", "r2scan_rvv10_gap_without_spin_orbit_coupling_eV": 3.78, "spin_orbit_coupling_included": true, "bare_ionisation_energy_eV": 7.45}, "film": {"formula": "Cu2ZnGeTe4", "space_group": "I-4", "lattice_lengths_A": [5.994, 5.994, 11.93], "face": "(001)", "cells_in_the_ending": 2, "outer_planes_before_relaxing": "CuGe, Te₄ at 1.5 Å, Cu₂Zn₂ at 3.0 Å", "on_the_relaxed_bare_face": "each element's outermost atom lies at a depth of 0.0 Å for Ge, 0.3 Å for Te, 0.9 Å for Cu and 1.9 Å for Zn", "note": "The lattice lengths are the unstrained crystal's, and the bare levels the strained film's.", "r2scan_rvv10_gap_without_spin_orbit_coupling_eV": 0.04, "spin_orbit_coupling_included": true, "bare_ionisation_energy_eV": 5.41}, "fit": "2 cells of Cu₂ZnGeTe₄(001) on 5 of BiOF(001), with [110] along [120], in 69.5 Å² and 154 atoms; the film is strained by −1.6% and −1.6% in the plane and +2.1% along its normal", "values": {"valence_offset_eV": 2.92, "work_of_separation_J_per_m2": 0.43, "shortest_distance_across_A": 1.95, "interface_dipole_eV": 0.89, "alignment": "straddling (type I), with the lower conduction edge in Cu₂ZnGeTe₄ and the higher valence edge in Cu₂ZnGeTe₄"}, "standard_errors": {}, "definitions": {"valence_offset_eV": "The film's valence edge less the substrate's.", "work_of_separation_J_per_m2": "The energy to part the interface into two relaxed slabs, with the film still strained.", "shortest_distance_across_A": "The shortest distance between an atom of the substrate and one of the film.", "interface_dipole_eV": "How far joining raises the film's levels against the substrate's, from where a common vacuum level puts them."}, "search": ["the learned potential PET-MAD, with D3's dispersion, relaxed 32 placings, and has a work of separation of 0.45 J/m² for this one", "BiOF ends, before relaxing and in one cell of its face, in F, Bi at 0.8 Å, O₂ at 2.1 Å", "Cu₂ZnGeTe₄(001) is made neutral by a partly filled outer plane, and ends, before relaxing and in 2 cells of its face, in CuGe, Te₄ at 1.5 Å, Cu₂Zn₂ at 3.0 Å"], "bonding": "shortest distance across 1.95 Å (Ge–F, the film's atom first); contacts within 1.17 times their covalent radii and 0.7 Å of both atoms' shortest: Ge–F 1.4 per nm² at 1.95 Å", "structure": {"cell_A": [[3.729, 7.458, 0.0], [-7.458, 3.729, 0.0], [0.0, 0.0, 56.0]], "symbols": "F Bi O O Bi F F Bi O O Bi F F Bi O O Bi F F Bi O O Bi F F Bi O O Bi F F Bi O O Bi F F Bi O O Bi F F Bi O O Bi F F Bi O O Bi F F Bi O O Bi F F Bi O O Bi F F Bi O O Bi F F Bi O O Bi F F Bi O O Bi F F Bi O O Bi F Cu Ge Te Te Te Te Cu Zn Cu Zn Te Te Te Te Cu Ge Cu Ge Te Te Te Te Cu Zn Cu Zn Te Te Te Te Cu Ge Cu Ge Te Te Te Te Cu Zn Cu Zn Te Te Te Te Cu Ge Cu Ge Te Te Te Te Cu Zn Cu Zn Te Te Te Te Cu Ge", "substrate_atoms": 90, "positions_from_the_learned_potential_A": [[-1.73, 3.9, 7.45], [-3.83, 5.47, 8.27], [-3.74, 3.71, 9.58], [-1.88, 5.58, 9.58], [-1.91, 3.67, 10.87], [-3.68, 5.67, 11.74], [-1.86, 3.73, 13.62], [-3.73, 5.59, 14.47], [-3.73, 3.73, 15.77], [-1.86, 5.59, 15.77], [-1.86, 3.73, 17.07], [-3.73, 5.59, 17.92], [-1.74, 3.58, 19.81], [-3.81, 5.61, 20.69], [-3.73, 3.74, 21.98], [-1.86, 5.62, 21.87], [-1.85, 3.85, 23.24], [-3.45, 5.56, 23.94], [-1.73, 7.63, 7.45], [-3.83, 9.2, 8.27], [-3.74, 7.44, 9.58], [-1.88, 9.3, 9.58], [-1.91, 7.4, 10.87], [-3.68, 9.4, 11.74], [-1.86, 7.46, 13.62], [-3.73, 9.32, 14.47], [-3.73, 7.46, 15.77], [-1.86, 9.32, 15.77], [-1.86, 7.46, 17.07], [-3.73, 9.32, 17.92], [-1.94, 7.6, 19.81], [-3.63, 9.33, 20.66], [-3.73, 7.46, 21.97], [-1.86, 9.34, 22.02], [-1.84, 7.37, 23.26], [-4.04, 9.35, 24.04], [-5.46, 3.9, 7.45], [-0.1, 1.75, 8.27], [3.71, 7.44, 9.58], [-5.61, 5.58, 9.58], [-5.64, 3.67, 10.87], [0.05, 1.94, 11.74], [-5.59, 3.73, 13.62], [0.0, 1.86, 14.47], [0.0, 0.0, 15.77], [-5.59, 5.59, 15.77], [-5.59, 3.73, 17.07], [0.0, 1.86, 17.92], [-5.61, 3.66, 19.83], [-0.06, 1.94, 20.65], [-7.44, 3.72, 21.95], [-5.6, 5.61, 22.01], [-5.65, 3.8, 23.26], [-0.02, 1.52, 24.09], [-5.46, 7.63, 7.45], [-0.1, 5.47, 8.27], [-0.02, 3.71, 9.58], [1.84, 5.58, 9.58], [1.82, 3.67, 10.87], [0.05, 5.67, 11.74], [1.86, 3.73, 13.62], [-0.0, 5.59, 14.47], [0.0, 3.73, 15.77], [1.86, 5.59, 15.77], [1.86, 3.73, 17.07], [-0.0, 5.59, 17.92], [-5.62, 7.33, 19.82], [0.06, 5.65, 20.66], [0.02, 3.76, 21.97], [1.87, 5.6, 21.93], [1.9, 3.84, 23.26], [-0.18, 5.67, 23.97], [2.0, 7.63, 7.45], [-0.1, 9.2, 8.27], [-0.02, 7.44, 9.58], [-1.88, 1.85, 9.58], [1.82, 7.4, 10.87], [-3.68, 1.94, 11.74], [1.86, 7.46, 13.62], [-3.73, 1.86, 14.47], [0.0, 7.46, 15.77], [-1.86, 1.86, 15.77], [1.86, 7.46, 17.07], [-3.73, 1.86, 17.92], [1.81, 7.5, 19.82], [-3.72, 1.87, 20.7], [-0.02, 7.48, 21.96], [-1.86, 1.88, 22.0], [1.98, 7.46, 23.31], [0.02, 9.3, 24.29], [2.68, 7.22, 47.4], [-0.02, 3.7, 48.55], [-1.02, 7.55, 48.24], [-5.01, 8.56, 48.25], [-6.67, 4.88, 48.46], [-3.29, 2.53, 48.23], [-3.05, 7.84, 46.7], [0.53, 6.11, 46.7], [-1.12, 2.24, 46.78], [-4.84, 4.03, 46.7], [1.61, 7.97, 45.1], [-0.23, 4.09, 45.2], [-4.01, 6.02, 45.21], [-2.15, 9.63, 45.12], [-0.28, 8.76, 43.62], [-2.15, 5.03, 43.62], [1.58, 3.17, 43.62], [3.45, 6.9, 43.62], [2.46, 5.01, 42.08], [-1.15, 6.91, 42.08], [-3.14, 3.15, 42.08], [-6.74, 5.05, 42.08], [0.66, 5.97, 40.57], [-3.07, 7.83, 40.57], [-4.94, 4.1, 40.57], [-1.21, 2.24, 40.57], [-2.16, 9.76, 39.06], [-3.99, 5.91, 39.06], [-0.3, 4.17, 39.06], [1.6, 7.77, 39.06], [3.45, 6.9, 37.53], [1.58, 3.17, 37.53], [-2.15, 5.03, 37.53], [-0.28, 8.76, 37.53], [-1.27, 6.88, 35.99], [-4.87, 8.78, 35.99], [0.59, 1.28, 35.99], [-3.01, 3.19, 35.99], [-3.07, 7.83, 34.48], [0.66, 5.97, 34.49], [-1.21, 2.24, 34.48], [-4.94, 4.1, 34.49], [1.56, 7.9, 32.97], [-0.26, 4.04, 32.97], [-4.03, 6.03, 32.97], [-2.12, 9.63, 32.97], [-0.28, 8.76, 31.44], [-2.15, 5.03, 31.44], [1.58, 3.17, 31.44], [3.45, 6.9, 31.44], [2.41, 5.03, 29.91], [-1.18, 6.94, 29.93], [-3.07, 3.1, 29.92], [-6.62, 5.01, 29.95], [0.51, 5.89, 28.36], [-3.1, 7.8, 28.38], [-4.81, 4.14, 28.33], [-1.04, 2.19, 28.4], [-2.3, 9.79, 26.9], [-4.43, 6.21, 26.87], [-0.18, 4.03, 26.79], [1.62, 7.71, 26.96], [-2.67, 4.44, 26.69], [-3.53, 2.31, 26.2]], "relaxed_positions_A": [[-1.73, 3.9, 7.45], [-3.83, 5.47, 8.27], [-3.74, 3.71, 9.58], [-1.88, 5.58, 9.58], [-1.91, 3.67, 10.87], [-3.68, 5.67, 11.74], [-1.86, 3.73, 13.62], [-3.73, 5.59, 14.47], [-3.73, 3.73, 15.77], [-1.86, 5.59, 15.77], [-1.86, 3.73, 17.07], [-3.73, 5.59, 17.92], [-1.81, 3.63, 19.8], [-3.78, 5.6, 20.66], [-3.71, 3.74, 21.98], [-1.84, 5.62, 21.88], [-1.82, 3.84, 23.24], [-3.43, 5.53, 23.94], [-1.73, 7.63, 7.45], [-3.83, 9.2, 8.27], [-3.74, 7.44, 9.58], [-1.88, 9.3, 9.58], [-1.91, 7.4, 10.87], [-3.68, 9.4, 11.74], [-1.86, 7.46, 13.62], [-3.73, 9.32, 14.47], [-3.73, 7.46, 15.77], [-1.86, 9.32, 15.77], [-1.86, 7.46, 17.07], [-3.73, 9.32, 17.92], [-1.94, 7.53, 19.81], [-3.64, 9.32, 20.66], [-3.71, 7.46, 21.98], [-1.85, 9.34, 22.02], [-1.84, 7.38, 23.24], [-4.02, 9.37, 24.01], [-5.46, 3.9, 7.45], [-0.1, 1.75, 8.27], [3.71, 7.44, 9.58], [-5.61, 5.58, 9.58], [-5.64, 3.67, 10.87], [0.05, 1.94, 11.74], [-5.59, 3.73, 13.62], [0.0, 1.86, 14.47], [0.0, 0.0, 15.77], [-5.59, 5.59, 15.77], [-5.59, 3.73, 17.07], [0.0, 1.86, 17.92], [-5.56, 3.74, 19.82], [-0.03, 1.91, 20.65], [-7.43, 3.73, 21.93], [-5.58, 5.62, 21.98], [-5.63, 3.81, 23.25], [-0.0, 1.55, 24.03], [-5.46, 7.63, 7.45], [-0.1, 5.47, 8.27], [-0.02, 3.71, 9.58], [1.84, 5.58, 9.58], [1.82, 3.67, 10.87], [0.05, 5.67, 11.74], [1.86, 3.73, 13.62], [0.0, 5.59, 14.47], [0.0, 3.73, 15.77], [1.86, 5.59, 15.77], [1.86, 3.73, 17.07], [0.0, 5.59, 17.92], [-5.52, 7.37, 19.8], [0.05, 5.66, 20.65], [0.03, 3.76, 21.93], [1.88, 5.6, 21.91], [1.89, 3.83, 23.24], [-0.11, 5.65, 23.94], [2.0, 7.63, 7.45], [-0.1, 9.2, 8.27], [-0.02, 7.44, 9.58], [-1.88, 1.85, 9.58], [1.82, 7.4, 10.87], [-3.68, 1.94, 11.74], [1.86, 7.46, 13.62], [-3.73, 1.86, 14.47], [0.0, 7.46, 15.77], [-1.86, 1.86, 15.77], [1.86, 7.46, 17.07], [-3.73, 1.86, 17.92], [1.85, 7.5, 19.81], [-3.7, 1.89, 20.69], [-0.0, 7.49, 21.96], [-1.85, 1.88, 21.97], [1.99, 7.46, 23.29], [0.11, 9.45, 24.36], [2.66, 7.23, 47.42], [-0.05, 3.71, 48.57], [-1.05, 7.56, 48.26], [-5.04, 8.57, 48.26], [-6.69, 4.89, 48.47], [-3.32, 2.54, 48.25], [-3.07, 7.86, 46.72], [0.51, 6.12, 46.72], [-1.15, 2.25, 46.8], [-4.86, 4.04, 46.71], [1.59, 7.98, 45.12], [-0.25, 4.1, 45.21], [-4.04, 6.03, 45.22], [-2.17, 9.64, 45.14], [-0.31, 8.78, 43.63], [-2.17, 5.05, 43.63], [1.56, 3.18, 43.63], [3.42, 6.91, 43.63], [2.43, 5.02, 42.1], [-1.17, 6.93, 42.1], [-3.16, 3.16, 42.1], [-6.76, 5.06, 42.1], [0.63, 5.98, 40.59], [-3.1, 7.84, 40.59], [-4.96, 4.11, 40.59], [-1.23, 2.25, 40.59], [-2.19, 9.77, 39.08], [-4.01, 5.92, 39.08], [-0.32, 4.18, 39.08], [1.58, 7.78, 39.08], [3.42, 6.91, 37.54], [1.56, 3.18, 37.55], [-2.17, 5.05, 37.54], [-0.31, 8.78, 37.55], [-1.3, 6.89, 36.01], [-4.9, 8.79, 36.01], [0.57, 1.3, 36.01], [-3.03, 3.2, 36.01], [-3.1, 7.84, 34.5], [0.63, 5.98, 34.5], [-1.23, 2.25, 34.5], [-4.96, 4.11, 34.5], [1.54, 7.91, 32.99], [-0.28, 4.05, 32.99], [-4.05, 6.04, 32.99], [-2.15, 9.65, 32.99], [-0.31, 8.78, 31.45], [-2.17, 5.05, 31.46], [1.56, 3.18, 31.45], [3.42, 6.91, 31.46], [2.37, 5.05, 29.92], [-1.18, 6.94, 29.94], [-3.11, 3.12, 29.92], [-6.63, 5.02, 29.97], [0.4, 5.79, 28.34], [-3.13, 7.81, 28.43], [-4.88, 4.16, 28.32], [-1.08, 2.09, 28.42], [-2.32, 9.78, 26.85], [-4.46, 6.28, 26.87], [-0.31, 3.93, 26.78], [1.6, 7.6, 26.95], [-2.81, 4.39, 26.91], [-3.53, 2.22, 26.3]], "largest_force_eV_per_A": 0.049}, "notes_on_the_results": {"known_limit": "Our DFT code often warns that a k-mesh, which is shifted off Γ, lacks the crystal's symmetry. For 107 bulk crystals with that warning, the HSE06 gaps were within 0.1 eV of VASP's. Its effect on the slabs is untested. ", "warnings": ["The slab of Cu₂ZnGeTe₄ carries a field, by which its levels are put 0.12 eV higher at the interface than in its middle. The values are less sure for that.", "Cu₂ZnGeTe₄'s bare levels, and so the dipole, are those of its partly filled plane, and may be far from a real surface's. So may the line-up, where the crystals hardly bond.", "The joined cell has next to no gap in r²SCAN, so the offsets depend on how the states there are filled.", "The joined cell has rearranged, moving an atom of Cu in Cu₂ZnGeTe₄ by 1.8 Å, and another search could end elsewhere.", "Alone, the slab of Cu₂ZnGeTe₄ has rearranged, moving an atom of Cu by 2.1 Å, much as in the joined cell. Its bare levels are that slab's, and the work is measured against it."]}, "run_times": ["structure search with the learned potential PET-MAD and D3 (154 atoms): 723 s on 16 vCPUs (AMD EPYC).", "r²SCAN+rVV10 potentials and edges of a bulk crystal in our DFT code, 2 runs (6 to 8 atoms): 4 to 10 s each on 16 vCPUs (AMD EPYC).", "HSE06 band edges of a bulk crystal in our DFT code, 2 runs (6 to 8 atoms): 6 to 16 s each on 16 vCPUs (AMD EPYC).", "r²SCAN+rVV10 relaxation of a slab in our DFT code, 3 runs (64 to 154 atoms): 47 to 308 s each on 16 vCPUs (AMD EPYC).", "r²SCAN+rVV10 single point of a slab in our DFT code (154 atoms): 291 s on 60 vCPUs (AMD EPYC).", "r²SCAN+rVV10 single point of a slab in our DFT code, 2 runs (64 to 90 atoms): 60 to 78 s each on 16 vCPUs (AMD EPYC)."]}